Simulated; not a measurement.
{"property": "how strain changes a point defect's energies", "host": "germanium", "formula": "Ge", "defect": "Al on a site of Ge paired with a vacancy of Ge", "symbol": "Al_Ge–v_Ge", "method": "Plane-wave PAW DFT, in a supercell of 256 sites with one k-point away from Γ, Gaussian smearing of 0.01 eV and no symmetry, at 0 K and without vibrations, dispersion or spin–orbit coupling. Each charge starts from its own lowest site, structure and spin, which a search of many sites, rebonded shapes and random moves had found in r²SCAN and HSE06, without strain and with an older build. HSE06 relaxed the atoms to 0.005 eV/Å without strain, and to 0.01 at each strain of the series. DD-r²SCAN and r²SCAN each moved the atoms again, without strain. Each method has its own lattice and elastic constants, and its cutoff's middle is 390 eV in HSE06, 450 eV in DD-r²SCAN and 450 eV in r²SCAN. DD-r²SCAN is a dielectric-dependent global hybrid on r²SCAN, whose 5.8% of exact exchange is the inverse of r²SCAN's optical permittivity. Each relaxed cell was searched for lower electronic states, with an open shell's net spin held. A strained one starts from the unstrained structure and magnetic order, so another form may come lower under strain. Dipoles come from the stress less the perfect supercell's, averaged over the defect's own symmetry. Charged formation energies have Kumagai and Oba's correction, with r²SCAN's static permittivity and its slope in the strain. Their dipoles take the band edge's own slope, in place of the program's estimated offset.", "known_error": "Against measurements, and as a share of their mean size, HSE06 missed the volumes of 12 dopants in Si, Ge, GaAs and diamond by 20% on average, the pressure shifts of 16 levels in Si, Ge, GaAs and InP by 19%, and the traceless dipoles of 6 defects in Si and diamond by 26%, with every clear sign right. Most of those levels' shifts are largely the band's own. No other host was checked, and so no oxide or nitride.", "definitions": "Strain and stress are positive in tension. The conventional cell's a lies along x and its b in the plane of x and y, and tensors are listed as xx, yy, zz, yz, xz and xy. The elastic dipole is minus the formation energy's slope in the strain, with the atoms' chemical potentials fixed. The relaxation volume is that energy's slope in the pressure, where 1 Å³ is 6.24 meV/GPa. It's the crystal's change of volume at a fixed number of sites. An atom's listed neighbours are only its nearest, and may leave out bonds that are over about a tenth longer. So these volumes and the series leave out the new site that a vacancy's atom may take elsewhere, which its formation volume and enthalpy would include. A charged defect's values depend on where its electrons go, and have the Fermi level tied to the valence band's top unless they name the conduction band. Where a strain splits either edge, dipoles and slopes take its mean, while the series takes the highest valence state and the lowest conduction one. Germanium's gap and conduction edge are taken at L, as in the real crystal, though a method can put Γ lower. Under biaxial strain the crystal is a film on the named plane with a free face, and under uniaxial stress a bar along the named direction with free sides, both by linear elasticity. Slopes are for the printed orientation under each equivalent plane or direction. The series takes at each sign the one that lowers the energy most, as if the defect could turn. Each charge is oriented and turned by itself, so the difference of two charges' printed slopes needn't be a level's.", "notes": ["In this host relaxation volumes, and the slopes that follow from them, depend on the supercell's size. In r²SCAN a larger supercell changed 9 of 13 tested states' relaxation volumes in this host by 12 to 36%."], "host_crystal": {"space_group": "Fd-3m", "a_b_c_Å": {"HSE06": [5.686, 5.686, 5.686], "DD-r²SCAN": [5.667, 5.667, 5.667], "r²SCAN": [5.676, 5.676, 5.676]}, "volume_per_atom_Å3": {"HSE06": 22.98, "DD-r²SCAN": 22.75, "r²SCAN": 22.86}, "bulk_modulus_GPa": {"HSE06": 72, "DD-r²SCAN": 74, "r²SCAN": 72}, "elastic_constants_in_HSE06_GPa": {"C11": 128, "C12": 44, "C44": 68}, "band_gap_eV": {"HSE06": 0.74, "DD-r²SCAN": 0.67, "r²SCAN": 0.43}, "gap_under_pressure_meV_per_GPa": {"HSE06": 50.6, "DD-r²SCAN": 48.3, "r²SCAN": 46.5}, "dipole_to_add_per_unit_charge_for_the_conduction_band_in_HSE06_eV": [3.7, 3.7, 3.7, 0.0, 0.0, 0.0]}, "states": [{"charge": -2, "net_spin_μB": 1, "structure_in_HSE06": {"point_group_within_0.04_Å": "2/m", "in_words": "One Al lies between the sites, with 6 Ge at 2.75 to 2.80 Å. A site of Ge, which in the perfect crystal has 4 neighbours at a mean 2.46 Å, is empty, with 3 Ge at 2.17 to 2.21 Å from its middle. A second has the same distances. The host's other largest moves are Ge by 0.35 Å, Ge by 0.35 Å, Ge by 0.35 Å and Ge by 0.35 Å. The largest moments, in μB, are 0.10 on Ge and 0.10 on Ge.", "nearest_atoms_Å": ["Al 0.00 0.00 0.00", "Ge 1.87 1.89 -0.69", "Ge 1.87 -0.69 1.90", "Ge -1.87 0.69 -1.90", "Ge -1.87 -1.89 0.69", "Ge 0.70 -1.91 -1.91", "Ge -0.70 1.91 1.92"]}, "Bader_charges_and_volumes_in_HSE06": "Al +1.59 e and 11.0 Å³", "elastic_dipole_eV": {"HSE06": [-13.6, -11.5, -11.5, -8.2, -5.3, -5.3], "DD-r²SCAN": [-13.6, -11.5, -11.5, -8.3, -5.3, -5.3], "r²SCAN": [-13.5, -11.4, -11.4, -8.2, -5.2, -5.2]}, "relaxation_volume_Å3": {"HSE06": -27.1, "DD-r²SCAN": -26.5, "r²SCAN": -27.0}, "relaxation_volume_with_the_Fermi_level_at_the_conduction_band_Å3": {"HSE06": -43.3, "DD-r²SCAN": -41.9, "r²SCAN": -41.9}, "slopes_of_the_formation_energy": {"meV_per_%_of_biaxial_strain": {"(0 0 1), (0 1 0)": {"HSE06": 171, "DD-r²SCAN": 171, "r²SCAN": 169}, "(1 0 0)": {"HSE06": 135, "DD-r²SCAN": 134, "r²SCAN": 134}}, "meV_per_%_of_strain_under_uniaxial_stress": {"[1 1 0], [1 0 1]": {"HSE06": 138, "DD-r²SCAN": 138, "r²SCAN": 136}, "[1 -1 0], [1 0 -1]": {"HSE06": 29, "DD-r²SCAN": 29, "r²SCAN": 30}, "[0 1 1]": {"HSE06": 150, "DD-r²SCAN": 151, "r²SCAN": 149}, "[0 1 -1]": {"HSE06": -18, "DD-r²SCAN": -19, "r²SCAN": -18}}}}, {"charge": -3, "net_spin_μB": 0, "structure_in_HSE06": {"point_group_within_0.04_Å": "-3m", "in_words": "One Al lies between the sites, with 6 Ge at 2.74 Å. A site of Ge, which in the perfect crystal has 4 neighbours at a mean 2.46 Å, is empty, with 3 Ge at 2.17 Å from its middle. A second has the same distances. The host's other largest moves are Ge by 0.36 Å, Ge by 0.36 Å, Ge by 0.36 Å and Ge by 0.36 Å.", "nearest_atoms_Å": ["Al 0.00 0.00 0.00", "Ge 1.88 -0.69 1.88", "Ge 0.69 -1.88 -1.88", "Ge -0.69 1.88 1.88", "Ge -1.88 0.69 -1.88", "Ge -1.88 -1.88 0.69", "Ge 1.88 1.88 -0.69"]}, "Bader_charges_and_volumes_in_HSE06": "Al +1.69 e and 10.0 Å³", "elastic_dipole_eV": {"HSE06": [-11.4, -11.4, -11.4, -7.4, -7.4, -7.4], "DD-r²SCAN": [-11.4, -11.4, -11.4, -7.5, -7.5, -7.5], "r²SCAN": [-11.3, -11.3, -11.3, -7.3, -7.3, -7.3]}, "relaxation_volume_Å3": {"HSE06": -25.2, "DD-r²SCAN": -24.7, "r²SCAN": -25.3}, "relaxation_volume_with_the_Fermi_level_at_the_conduction_band_Å3": {"HSE06": -49.6, "DD-r²SCAN": -48.0, "r²SCAN": -47.7}, "slopes_of_the_formation_energy": {"meV_per_%_of_biaxial_strain": {"(0 0 1), (0 1 0), (1 0 0)": {"HSE06": 148, "DD-r²SCAN": 148, "r²SCAN": 148}}, "meV_per_%_of_strain_under_uniaxial_stress": {"[1 1 0], [0 1 1], [1 0 1]": {"HSE06": 148, "DD-r²SCAN": 149, "r²SCAN": 147}, "[1 -1 0], [1 0 -1], [0 1 -1]": {"HSE06": -3, "DD-r²SCAN": -4, "r²SCAN": -2}}}}], "levels": [{"transition": "(-2/-3)", "above_the_valence_band_eV": {"HSE06": 0.37, "DD-r²SCAN": 0.36, "r²SCAN": 0.27}, "growth_of_its_distance_from_the_valence_band_meV_per_GPa": {"HSE06": 11, "DD-r²SCAN": 11, "r²SCAN": 11}, "growth_of_its_distance_from_the_conduction_band_meV_per_GPa": {"HSE06": 39, "DD-r²SCAN": 38, "r²SCAN": 36}}], "agreement_of_the_methods": "Each of the defect's volumes and slopes has 3 methods. Of the 14 that aren't close to zero, they agree on every sign, and their range is a median 2% of the largest size. They agree on the order of the charges' volumes.", "series_in_HSE06": {"hydrostatic_pressure": {"volume_change_%": [-1.5, 0.0, 1.5], "pressure_GPa": [1.13, 0.0, -1.04], "band_gap_eV": [0.796, 0.74, 0.686], "charge_-2": {"change_in_formation_energy_meV": [-194, 0, 175], "mean_distance_from_Al_to_its_6_nearest_Ge_Å": [2.743, 2.766, 2.789], "mean_distance_from_an_empty_site_of_Ge_to_its_neighbours_less_any_that_has_left_its_site_Å": [2.162, 2.183, 2.205]}, "charge_-3": {"change_in_formation_energy_meV": [-184, 0, 164], "mean_distance_from_Al_to_its_6_nearest_Ge_Å": [2.721, 2.742, 2.762], "mean_distance_from_an_empty_site_of_Ge_to_its_neighbours_less_any_that_has_left_its_site_Å": [2.146, 2.165, 2.183]}, "(-2/-3)_above_the_valence_band_eV": [0.381, 0.37, 0.36]}, "biaxial_strain_on_(0 0 1)_unless_another_is_named": {"strain_%": [-2.0, -1.0, 0.0, 1.0, 2.0], "stress_GPa": [-3.05, -1.47, 0.0, 1.36, 2.62], "volume_change_per_unit_strain": 1.3, "band_gap_eV": [0.715, 0.735, 0.74, 0.598, 0.45], "rise_of_the_valence_top_beyond_its_mean_slope_meV": [101, 48, 0, 91, 179], "what_spin–orbit_coupling_would_add_to_that_rise_meV": [1, 0, 0, -35, -54], "charge_-2": {"plane": ["(0 0 1)", "(0 0 1)", null, "(1 0 0)", "(1 0 0)"], "change_in_formation_energy_meV": [-658, -302, 0, -59, -137], "mean_distance_from_Al_to_its_6_nearest_Ge_Å": [2.726, 2.745, 2.766, 2.786, 2.807], "mean_distance_from_an_empty_site_of_Ge_to_its_neighbours_less_any_that_has_left_its_site_Å": [2.143, 2.163, 2.183, 2.201, 2.219]}, "charge_-3": {"change_in_formation_energy_meV": [-668, -311, 0, -136, -289], "mean_distance_from_Al_to_its_6_nearest_Ge_Å": [2.705, 2.724, 2.742, 2.762, 2.782], "mean_distance_from_an_empty_site_of_Ge_to_its_neighbours_less_any_that_has_left_its_site_Å": [2.132, 2.148, 2.165, 2.183, 2.201]}, "(-2/-3)_above_the_valence_band_eV": [0.36, 0.362, 0.37, 0.294, 0.218]}, "uniaxial_stress_along_[1 1 0]_unless_another_is_named": {"strain_%": [-1.0, 0.0, 1.0], "stress_GPa": [-1.42, 0.0, 1.35], "volume_change_per_unit_strain": 0.64, "band_gap_eV": [0.639, 0.74, 0.616], "rise_of_the_valence_top_beyond_its_mean_slope_meV": [68, 0, 44], "what_spin–orbit_coupling_would_add_to_that_rise_meV": [-27, 0, -12], "charge_-2": {"direction": ["[0 1 1]", null, "[0 1 -1]"], "change_in_formation_energy_meV": [-297, 0, -108], "mean_distance_from_Al_to_its_6_nearest_Ge_Å": [2.754, 2.766, 2.774], "mean_distance_from_an_empty_site_of_Ge_to_its_neighbours_less_any_that_has_left_its_site_Å": [2.178, 2.183, 2.196]}, "charge_-3": {"direction": ["[1 1 0]", null, "[1 -1 0]"], "change_in_formation_energy_meV": [-364, 0, -138], "mean_distance_from_Al_to_its_6_nearest_Ge_Å": [2.733, 2.742, 2.751], "mean_distance_from_an_empty_site_of_Ge_to_its_neighbours_less_any_that_has_left_its_site_Å": [2.162, 2.165, 2.178]}, "(-2/-3)_above_the_valence_band_eV": [0.303, 0.37, 0.341]}}, "run_times": ["HSE06 relaxation and search for lower states of the perfect supercell, in the DFT code (256 atoms): 84 s on one H200.", "HSE06 relaxation and search for lower states, in the DFT code, 2 runs (255 atoms): 90 to 272 s each on one H100.", "HSE06 relaxations and searches for lower states under strain of the perfect supercell, in the DFT code, 7 runs (256 atoms): 146 to 285 s each on one H200.", "HSE06 relaxations and searches for lower states under strain, in the DFT code, 2 runs (255 atoms): 647 to 716 s each on one H100.", "DD-r²SCAN relaxation and search for lower states of the perfect supercell, in the DFT code (256 atoms): 108 s on one H200.", "DD-r²SCAN relaxation and search for lower states, in the DFT code, 2 runs (255 atoms): 107 to 225 s each on one H100.", "r²SCAN relaxation and search for lower states of the perfect supercell, in the DFT code (256 atoms): 252 s on 32 vCPUs (AMD EPYC).", "r²SCAN relaxation and search for lower states, in the DFT code, 2 runs (255 atoms): 562 to 2,522 s each on 32 vCPUs (AMD EPYC 9755)."]}